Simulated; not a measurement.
{"solid": "Co", "about": "An element, for the thermochemistry of conductors' atomic layer deposition. It was relaxed from a database's structure, with no shaking. No other forms were searched, so this needn't be the lowest or the usual one.", "method": "Plane-wave PAW DFT, with no Hubbard U or spin–orbit coupling. rev-vdW-DF2 made the structures, and the other functionals are single points on those. Each energy had a search for lower electronic states, and is extrapolated to no smearing. optB88-vdW is close kin to rev-vdW-DF2, so their agreement shows little, and RPBE has no dispersion, which leaves layered and molecular crystals strained or unbound. Every functional's thermal terms come from rev-vdW-DF2's harmonic phonons (by phonopy), at a fixed volume, with no electronic, magnetic or configurational entropy. Melting, sublimation and other changes of phase are ignored.", "in_rev-vdW-DF2": {"space_group": "P6_3/mmc (194)", "volume_in_Å³_an_atom": 10.65, "shortest_distances_in_Å": {"Co–Co": 2.46}, "structure": {"cell": {"a_Å": 2.478, "b_Å": 2.478, "c_Å": 4.003, "alpha": 90.0, "beta": 90.0, "gamma": 120.0}, "fractional_positions": "Co 0.3333 0.6667 0.2500; Co 0.6667 0.3333 0.7500"}, "phonons": {"atoms_in_the_supercell": 96, "highest_in_cm⁻¹_with_no_LO–TO_splitting": 296, "zero_point_energy_in_eV_an_atom": 0.039, "entropy_at_298_K_in_J/K_a_mole_of_formula_units": 27.0}}, "moments_in_μB": {"rev-vdW-DF2": {"largest_on_an_atom": 1.58, "net_a_formula_unit": 1.58}, "r²SCAN+rVV10": {"largest_on_an_atom": 1.76, "net_a_formula_unit": 1.76}, "optB88-vdW": {"largest_on_an_atom": 1.57, "net_a_formula_unit": 1.57}, "RPBE": {"largest_on_an_atom": 1.61, "net_a_formula_unit": 1.61}}, "relaxed_in_each_other_functional": {"r²SCAN+rVV10": {"volume_changes_by_percent": -1.2}, "optB88-vdW": {"volume_changes_by_percent": 1.4}, "RPBE": {"volume_changes_by_percent": 4.9}}, "doubts": ["Only collinear magnetic orders that fit this cell were searched."], "run_times": ["rev-vdW-DF2 relaxation of a crystal (2 atoms): 5 s on 16 vCPUs (AMD EPYC).", "rev-vdW-DF2 single point, with a search for lower electronic states (2 atoms): 8 s on 16 vCPUs (AMD EPYC).", "r²SCAN+rVV10 single point, with a search for lower electronic states (2 atoms): 13 s on 16 vCPUs (AMD EPYC).", "optB88-vdW single point, with a search for lower electronic states (2 atoms): 7 s on 16 vCPUs (AMD EPYC).", "RPBE single point, with a search for lower electronic states (2 atoms): 6 s on 16 vCPUs (AMD EPYC).", "a run of the DFT code that needed more memory: 331 s on 16 vCPUs (AMD EPYC).", "rev-vdW-DF2 forces for phonopy's finite displacements, in the DFT code (96 atoms): 246 s on 32 vCPUs (AMD EPYC).", "r²SCAN+rVV10 relaxation of a crystal (2 atoms): 6 s on 16 vCPUs (AMD EPYC).", "optB88-vdW relaxation of a crystal (2 atoms): 6 s on 16 vCPUs (AMD EPYC).", "RPBE relaxation of a crystal (2 atoms): 5 s on 16 vCPUs (AMD EPYC)."]}